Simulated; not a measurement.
{"formula": "Nb3Mo3Si2", "space_group": "R32", "property": "plasma frequency and Fermi velocity", "method": {"name": "r²SCAN", "program": "The DFT code and BoltzTraP2 26.3.1", "known_error": "In our tests on 28 metals, its plasma frequencies missed the measured ones by 13% in the median and were mostly too high, most of all in the magnets Fe and FeSn, at 1.7 and 2.6 times the measured."}, "notes": ["BoltzTraP2 interpolated the bands from 213 irreducible k-points. The sums over the Fermi surface are at 300 K, without spin–orbit coupling. The plasma frequency is Drude's, unscreened. All electrons are taken to have one mean free path λ, which isn't calculated. Correlations that make electrons heavier are left out."], "values": {"plasma_frequency_eV": 3.18, "rms_fermi_velocity_1e5_m_per_s": 4.11, "resistivity_times_mean_free_path_1e-16_ohm_m2": 20.7, "lowest_plasma_frequency_eV": 3.17, "highest_plasma_frequency_eV": 3.21, "resistivity_times_mean_free_path_along_best_axis_1e-16_ohm_m2": 20.4, "resistivity_times_mean_free_path_along_worst_axis_1e-16_ohm_m2": 20.8}, "structure": {"cell": {"a": 7.047, "c": 8.645}, "sites": [["Nb", "9d", 0.2516, 0, 0], ["Mo", "9e", 0.7514, 0, 0.5], ["Si", "6c", 0, 0, 0.2499]], "relaxed_in": "r²SCAN", "starting_structure": "a guess, made by putting other elements into another crystal's structure, and relaxing or resizing it with learned potentials"}, "ground_state": {"method": "r²SCAN", "program": "dft", "energy_above_hull_meV_per_atom": 39, "magnetic_order": "none"}, "notes_on_the_results": {"notes": ["The plasma frequency is 3.17 eV in the ab plane and 3.21 along c, with a root mean square of 3.18. On their own k-mesh, these sums have 0.36 states per eV and atom at the Fermi level.", "The resistivity times λ is 20.8 × 10⁻¹⁶ Ω m² in the ab plane and 20.4 along c, with a harmonic mean of 20.7."]}, "run_times": {"this_property": ["r²SCAN single point with band energies (8 atoms, 500 k-points, bands at 88 k-points): 23 s on 4 vCPUs (AMD EPYC).", "r²SCAN single point with band energies, 2 runs (8 atoms, 500 k-points): 12 s (bands at 213 k-points) and 18 s (bands at 320 k-points) on 16 vCPUs (AMD EPYC).", "BoltzTraP2, band interpolation and Boltzmann transport, 2 runs (8 atoms, 7 bands): 3 s (88 irreducible k-points) and 4 s (213 irreducible k-points) on 4 vCPUs (AMD EPYC).", "Together these used 10 vCPU-minutes."]}}